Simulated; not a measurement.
{"material": "R-3 BaSnF₆(01-12) on Fm-3m HfO₂(110)", "family": "junctions of semiconductors and insulators", "design": {"substrate": "HfO2 Fm-3m", "film": "BaSnF6", "fit": 1}, "method": "One abrupt interface between two stoichiometric slabs in vacuum, at 0 K, with the film strained to the substrate. Indices are on the axes of each space group's standard setting. Each crystal was relaxed beforehand in r²SCAN+rVV10 in VASP. The learned potential PET-MAD ranked its faces and endings, and with D3 chose the arrangement, and but for magnetic metals and some other magnets set the film's thinning and inner displacements and each slab's far face, which DFT holds as they are. r²SCAN+rVV10 in our DFT code (PAW, 480 eV, dipole correction) relaxed up to 6 Å on each side of the interface, and the same atoms of each slab alone, for up to three pairs of endings. The values are those of the pair with the highest work of separation less the cost of its two cuts, which is the potential's less what the bare slabs gain in DFT. Band edges are those of the unstrained bulk crystals in HSE06, plus any spin–orbit shift from r²SCAN in VASP, lined up by the atoms' potentials in each slab's middle, and followed to the interface along any field there.", "check_against_measurements": {"summary": "The valence offsets were compared with published measurements on 103 pairs, whatever face was measured, and the conduction offsets on 40, many of them derived from measured gaps. They were 0.91 and 0.93 eV off (root mean square). Half of the valence offsets were within 0.38 eV, but 19 missed by over 1 eV, and the worst by 3.9 eV. Sorted afterwards, those with a face that is said to be made neutral by a partly filled plane, or with a warning of a field, did no better than predicting no change, and those with a gap of over 6 eV were about 1.2 eV off. The work and the dipole are unchecked. About a fifth of the library was added after this comparison: most of its magnets, ordered alloys and semimetals, every crystal of over 24 atoms, and those with Pr, Nd or a noble gas.", "properties": {"valence offset": {"bar": "missed, with a mean error in a change of 0.92 eV, against a bar of 0.35 and 1.76 for predicting no change", "least_change_taken_as_resolved": "0.95 eV"}, "conduction offset": {"bar": "missed, with a mean error in a change of 0.70 eV, against a bar of 0.35 and 1.42 for predicting no change", "least_change_taken_as_resolved": "0.95 eV"}}}, "known_limit": "Our DFT code often warns that a k-mesh, which is shifted off Γ, lacks the crystal's symmetry. For 107 bulk crystals with that warning, the HSE06 gaps were within 0.1 eV of VASP's. Its effect on the slabs is untested.", "warnings": ["Nothing tests how far the two crystals would react in time, or whether this interface could be grown. Other faces, endings or oxygen contents can give very different values."], "caution": "Some of these results are doubtful; see the notes after them.", "substrate": {"formula": "HfO2", "space_group": "Fm-3m", "lattice_lengths_A": [5.038, 5.038, 5.038], "face": "(110)", "cells_in_the_ending": 1, "outer_planes_before_relaxing": "HfO₂, HfO₂ at 1.8 Å", "on_the_relaxed_bare_face": "each element's outermost atom lies at a depth of 0.0 Å for O and 0.3 Å for Hf", "hse06_gap_eV": 5.43, "r2scan_rvv10_gap_without_spin_orbit_coupling_eV": 4.29, "spin_orbit_coupling_included": true, "bare_ionisation_energy_eV": 6.62, "bare_electron_affinity_eV": 1.19}, "film": {"formula": "BaSnF6", "space_group": "R-3", "lattice_lengths_A": [7.32, 7.32, 7.318], "face": "(01-12)", "cells_in_the_ending": 1, "outer_planes_before_relaxing": "F, F at 0.9 Å, F at 1.3 Å, BaSn at 1.8 Å", "on_the_relaxed_bare_face": "each element's outermost atom lies at a depth of 0.0 Å for F, 1.6 Å for Sn and 1.9 Å for Ba", "note": "The lattice lengths are the unstrained crystal's, and the bare levels the strained film's.", "hse06_gap_eV": 7.75, "r2scan_rvv10_gap_without_spin_orbit_coupling_eV": 6.27, "spin_orbit_coupling_included": true, "bare_ionisation_energy_eV": 11.07, "bare_electron_affinity_eV": 3.32}, "fit": "1 cell of BaSnF₆(01-12) on 2 of HfO₂(110), with [01-1-1] along [001], in 35.9 Å² and 114 atoms; the film is strained by +3.2% and −2.7% in the plane and −0.5% along its normal", "values": {"valence_offset_eV": -3.63, "conduction_offset_eV": -1.31, "work_of_separation_J_per_m2": 1.66, "shortest_distance_across_A": 1.95, "interface_dipole_eV": 0.83, "alignment": "staggered (type II), with the lower conduction edge in BaSnF₆ and the higher valence edge in HfO₂"}, "standard_errors": {}, "definitions": {"valence_offset_eV": "The film's valence edge less the substrate's.", "conduction_offset_eV": "The film's conduction edge less the substrate's.", "work_of_separation_J_per_m2": "The energy to part the interface into two relaxed slabs, with the film still strained.", "shortest_distance_across_A": "The shortest distance between an atom of the substrate and one of the film.", "interface_dipole_eV": "How far joining raises the film's levels against the substrate's, from where a common vacuum level puts them."}, "search": ["the learned potential PET-MAD, with D3's dispersion, relaxed 32 placings, and has a work of separation of 1.69 J/m² for this one", "HfO₂ ends, before relaxing and in one cell of its face, in HfO₂, HfO₂ at 1.8 Å", "BaSnF₆ ends, before relaxing and in one cell of its face, in F, F at 0.9 Å, F at 1.3 Å, BaSn at 1.8 Å"], "other_endings": [], "bonding": "shortest distance across 1.95 Å (Sn–O, the film's atom first); contacts within 1.17 times their covalent radii and 0.7 Å of both atoms' shortest: Sn–O 2.8 per nm² at 1.95 Å, F–Hf 8.4 per nm² at 2.03–2.36 Å, Ba–O 2.8 per nm² at 2.81 Å", "structure": {"cell_A": [[0.0, 5.038, 0.0], [-7.125, 0.0, 0.0], [0.0, 0.0, 51.84]], "symbols": "Hf O O Hf O O Hf O O Hf O O Hf O O Hf O O Hf O O Hf O O Hf O O Hf O O Hf O O Hf O O Hf O O Hf O O Hf O O Hf O O Hf O O Hf O O Hf O O Hf O O Hf O O Hf O O F F F Ba Sn F F F F F F Ba Sn F F F F F F Ba Sn F F F F F F Ba Sn F F F F F F Ba Sn F F F F F F Ba Sn F F F", "substrate_atoms": 66, "positions_from_the_learned_potential_A": [[-7.12, 5.03, 6.93], [-1.78, 1.21, 6.67], [-1.78, 3.82, 6.67], [-1.78, 2.52, 8.33], [-7.12, 3.76, 8.5], [-3.56, 1.26, 8.5], [-3.56, 0.0, 10.35], [-1.78, 1.26, 10.28], [-1.78, 3.78, 10.28], [-1.78, 2.52, 12.06], [-3.56, 3.78, 12.06], [-0.0, 1.26, 12.06], [-3.56, 0.0, 13.84], [-1.78, 1.26, 13.84], [-1.78, 3.78, 13.84], [-1.78, 2.52, 15.63], [-3.56, 3.78, 15.63], [-3.56, 1.26, 15.63], [-3.56, 0.0, 17.41], [-1.78, 1.26, 17.41], [-1.78, 3.78, 17.41], [-1.78, 2.52, 19.19], [-3.56, 3.78, 19.19], [-3.56, 1.26, 19.19], [-3.53, 0.02, 20.97], [-1.76, 1.41, 21.14], [-1.8, 4.0, 20.76], [-1.72, 2.35, 23.03], [-3.36, 3.56, 22.8], [-3.85, 0.99, 22.88], [-3.5, 4.72, 24.56], [-1.82, 0.9, 24.36], [-1.59, 3.54, 24.81], [-3.56, 5.03, 6.93], [-5.34, 1.21, 6.67], [-5.34, 3.82, 6.67], [-5.34, 2.52, 8.33], [-3.56, 3.76, 8.5], [-7.12, 1.26, 8.5], [-0.0, 0.0, 10.35], [-5.34, 1.26, 10.28], [-5.34, 3.78, 10.28], [-5.34, 2.52, 12.06], [0.0, 3.78, 12.06], [-3.56, 1.26, 12.06], [0.0, 0.0, 13.84], [-5.34, 1.26, 13.84], [-5.34, 3.78, 13.84], [-5.34, 2.52, 15.63], [0.0, 3.78, 15.63], [0.0, 1.26, 15.63], [0.0, 0.0, 17.41], [-5.34, 1.26, 17.41], [-5.34, 3.78, 17.41], [-5.34, 2.52, 19.19], [0.0, 3.78, 19.19], [0.0, 1.26, 19.19], [-0.03, 5.03, 20.97], [-5.37, 1.33, 20.88], [-5.29, 3.85, 21.06], [-5.3, 2.51, 22.67], [-0.15, 3.64, 22.64], [-6.86, 1.12, 22.94], [-7.09, 4.83, 24.51], [-5.16, 0.89, 25.23], [-5.41, 3.65, 24.33], [-1.95, 2.18, 45.17], [-6.97, 3.99, 44.23], [-2.84, 4.49, 43.91], [-5.05, 0.64, 43.25], [-1.48, 3.1, 43.55], [-0.36, 1.54, 42.92], [-2.92, 2.07, 42.55], [-5.4, 3.08, 42.01], [-1.09, 3.83, 41.73], [-3.56, 4.75, 41.05], [-6.1, 0.29, 40.7], [-1.47, 1.26, 40.29], [-5.02, 3.75, 40.19], [-3.98, 2.14, 39.72], [-6.51, 2.78, 39.33], [-1.89, 3.72, 38.86], [-4.61, 4.44, 38.4], [-7.11, 0.34, 37.93], [-2.52, 0.95, 37.56], [-5.03, 1.87, 37.05], [-1.47, 4.39, 37.05], [-0.42, 2.8, 36.55], [-2.95, 3.41, 36.17], [-5.46, 4.35, 35.71], [-1.04, 0.03, 35.25], [-3.55, 0.97, 34.78], [-6.08, 1.58, 34.41], [-1.47, 2.5, 33.9], [-5.03, 5.02, 33.9], [-3.98, 3.43, 33.39], [-6.51, 4.04, 33.02], [-1.89, 4.98, 32.56], [-4.61, 0.66, 32.1], [-7.08, 1.55, 31.54], [-2.51, 2.23, 31.22], [-5.05, 3.17, 30.75], [-1.49, 0.59, 30.76], [-0.39, 4.06, 30.24], [-3.0, 4.68, 29.91], [-5.35, 0.19, 28.42], [-1.09, 1.24, 28.95], [-3.83, 2.29, 28.61], [-6.28, 2.75, 27.51], [-1.59, 3.5, 27.71], [-4.85, 1.51, 27.05], [-3.07, 0.49, 26.67], [-0.17, 0.22, 26.48], [-3.79, 3.12, 26.22]], "relaxed_positions_A": [[-7.12, 5.03, 6.93], [-1.78, 1.21, 6.67], [-1.78, 3.82, 6.67], [-1.78, 2.52, 8.33], [-7.12, 3.76, 8.5], [-3.56, 1.26, 8.5], [-3.56, 0.0, 10.35], [-1.78, 1.26, 10.28], [-1.78, 3.78, 10.28], [-1.78, 2.52, 12.06], [-3.56, 3.78, 12.06], [0.0, 1.26, 12.06], [-3.56, 0.0, 13.84], [-1.78, 1.26, 13.84], [-1.78, 3.78, 13.84], [-1.78, 2.52, 15.63], [-3.56, 3.78, 15.63], [-3.56, 1.26, 15.63], [-3.56, 0.0, 17.41], [-1.78, 1.26, 17.41], [-1.78, 3.78, 17.41], [-1.78, 2.52, 19.19], [-3.56, 3.78, 19.19], [-3.56, 1.26, 19.19], [-3.53, 0.02, 20.96], [-1.76, 1.41, 21.14], [-1.8, 3.99, 20.78], [-1.71, 2.35, 23.03], [-3.37, 3.54, 22.8], [-3.85, 0.98, 22.88], [-3.5, 4.72, 24.54], [-1.81, 0.9, 24.36], [-1.59, 3.54, 24.82], [-3.56, 5.03, 6.93], [-5.34, 1.21, 6.67], [-5.34, 3.82, 6.67], [-5.34, 2.52, 8.33], [-3.56, 3.76, 8.5], [-7.12, 1.26, 8.5], [-0.0, 0.0, 10.35], [-5.34, 1.26, 10.28], [-5.34, 3.78, 10.28], [-5.34, 2.52, 12.06], [0.0, 3.78, 12.06], [-3.56, 1.26, 12.06], [0.0, 0.0, 13.84], [-5.34, 1.26, 13.84], [-5.34, 3.78, 13.84], [-5.34, 2.52, 15.63], [0.0, 3.78, 15.63], [0.0, 1.26, 15.63], [0.0, 0.0, 17.41], [-5.34, 1.26, 17.41], [-5.34, 3.78, 17.41], [-5.34, 2.52, 19.19], [0.0, 3.78, 19.19], [0.0, 1.26, 19.19], [-0.02, 5.03, 20.97], [-5.37, 1.34, 20.88], [-5.3, 3.87, 21.06], [-5.3, 2.51, 22.67], [-0.14, 3.64, 22.64], [-6.86, 1.12, 22.94], [-7.09, 4.83, 24.49], [-5.16, 0.88, 25.22], [-5.41, 3.64, 24.34], [-1.99, 2.15, 45.11], [-7.01, 3.96, 44.17], [-2.88, 4.46, 43.85], [-5.09, 0.61, 43.19], [-1.52, 3.07, 43.48], [-0.4, 1.51, 42.86], [-2.96, 2.04, 42.48], [-5.44, 3.05, 41.95], [-1.13, 3.79, 41.67], [-3.6, 4.71, 40.99], [-6.14, 0.26, 40.64], [-1.51, 1.22, 40.23], [-5.06, 3.72, 40.12], [-4.02, 2.11, 39.65], [-6.55, 2.75, 39.26], [-1.93, 3.68, 38.8], [-4.65, 4.41, 38.34], [-7.15, 0.31, 37.87], [-2.56, 0.92, 37.5], [-5.07, 1.84, 36.99], [-1.51, 4.36, 36.99], [-0.46, 2.77, 36.48], [-2.99, 3.38, 36.11], [-5.5, 4.31, 35.65], [-1.08, 0.0, 35.19], [-3.59, 0.94, 34.72], [-6.12, 1.55, 34.35], [-1.51, 2.47, 33.84], [-5.07, 4.99, 33.84], [-4.02, 3.4, 33.33], [-6.55, 4.01, 32.96], [-1.93, 4.94, 32.5], [-4.65, 0.63, 32.04], [-7.12, 1.53, 31.52], [-2.54, 2.19, 31.2], [-5.08, 3.14, 30.63], [-1.52, 0.57, 30.7], [-0.41, 4.03, 30.21], [-3.01, 4.64, 29.86], [-5.33, 0.17, 28.44], [-1.08, 1.22, 28.92], [-3.77, 2.21, 28.6], [-6.23, 2.71, 27.64], [-1.58, 3.45, 27.63], [-4.83, 1.47, 27.05], [-3.07, 0.46, 26.66], [-0.15, 0.21, 26.48], [-3.81, 3.1, 26.22]], "largest_force_eV_per_A": 0.07}, "notes_on_the_results": {"warnings": ["The joined cell has rearranged, moving an atom of F in BaSnF₆ by 1.6 Å, and another search could end elsewhere.", "The crystals have begun to react or mix, and the values include that. These atoms have lost at least half of their shortest bonds to their own crystal, and are bonded to the other: 1 F of BaSnF₆ (from Sn to Hf)."]}, "run_times": ["structure search with the learned potential PET-MAD and D3 (114 atoms): 354 s on 16 vCPUs (AMD EPYC).", "r²SCAN+rVV10 potentials and edges of a bulk crystal in our DFT code, 2 runs (3 to 8 atoms): 6 to 7 s each on 16 vCPUs (AMD EPYC, Intel Xeon).", "HSE06 band edges of a bulk crystal in our DFT code, 2 runs (3 to 8 atoms): 8 s each on 16 vCPUs (AMD EPYC, Intel Xeon).", "r²SCAN+rVV10 relaxation of a slab in our DFT code, 3 runs (48 to 114 atoms): 57 to 474 s each on 16 vCPUs (AMD EPYC, Intel Xeon).", "r²SCAN+rVV10 single point of a slab in our DFT code, 3 runs (48 to 114 atoms): 43 to 148 s each on 16 vCPUs (AMD EPYC, Intel Xeon)."]}